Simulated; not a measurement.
{"formula": "CsH3As4O12", "space_group": "P1", "property": "orbital make-up of the electronic states", "method": {"name": "r²SCAN, with Löwdin's projections of the states", "program": "our DFT code", "known_error": "In our tests on 61 crystals, our DFT code and VASP agreed within 0.05 eV on a centre and 1 point on a share nine times in ten, but another choice of orbitals often changes a share by 10 to 60% of itself, and typically moves a centre by 0.1 eV, or by 0.3 for an early metal's d and 0.7 for a metal's p."}, "notes": ["Our DFT code projects the states on free atoms' orbitals, made orthogonal by Löwdin's method, and our own script averages over energy, so counts and shares are approximate.", "A shell's centre is the mean energy of the middle 80% of its filled states, over all its element's atoms, and its marks are the means around their 10% and 90% points. Its count includes its share of the bonds, so a formally empty shell has one too.", "What a shell has below the lowest energy that is counted, as in the 2s bands of N, O and F, is left out, so its count can be short.", "Energies are from the valence-band top, and states are counted down to −12 eV, or −17 for Cs 5p and As 4s. A shell may have gaps between its marks, so its centre is a mean and needn't be a level. Weight in a distant band can pull a mark far out, and the centre too.", "The shares of the highest filled and the lowest empty state are means over any states that are degenerate with them. Those within 0.3 eV can differ, since a flatter band nearby can outweigh that state.", "The rest of the states lies in shells that aren't named, such as most elements' outer s, or in no orbital, as between the atoms. Most metals' empty p shells aren't projected on, so their neighbours' counts and shares take in part of that weight.", "The empty d shell of Cs isn't projected on, so the other atoms' shares take in part of that weight.", "These states are calculated without spin–orbit coupling, which would split Cs 5p.", "The remaining notes are on the crystal's structure and ground state.", "The gap in r²SCAN is typically 20 to 30% too narrow, by our tests."], "structure": {"cell": {"a": 5.211, "b": 7.187, "c": 8.013, "alpha": 114.93, "beta": 94.51, "gamma": 95.14}, "sites": [["Cs", "1a", -0.0051, -0.0024, -0.0009], ["H", "1a", 0.4665, 0.0279, 0.6833], ["H", "1a", 0.5147, 0.956, 0.3171], ["H", "1a", 0.9671, 0.5163, 0.0232], ["As", "1a", 0.1407, 0.3624, 0.6929], ["As", "1a", 0.3886, 0.6744, 0.5587], ["As", "1a", 0.5905, 0.3085, 0.4472], ["As", "1a", 0.8358, 0.6223, 0.3182], ["O", "1a", 0.1028, 0.7601, 0.4737], ["O", "1a", 0.0926, 0.3577, 0.8911], ["O", "1a", 0.2076, 0.6135, 0.7236], ["O", "1a", 0.3094, 0.4101, 0.3821], ["O", "1a", 0.4038, 0.2376, 0.6127], ["O", "1a", 0.4773, 0.927, 0.735], ["O", "1a", 0.5013, 0.058, 0.267], ["O", "1a", 0.5774, 0.7503, 0.3911], ["O", "1a", 0.6752, 0.5764, 0.6193], ["O", "1a", 0.7733, 0.3704, 0.2771], ["O", "1a", 0.874, 0.6342, 0.1157], ["O", "1a", 0.8805, 0.2255, 0.5255]], "relaxed_in": "r²SCAN", "starting_structure": "a guess, made by putting other elements into another crystal's structure, and relaxing or resizing it with learned potentials"}, "values": {"filled_shells": {"Cs 5p": {"electrons_per_atom": 6.0, "centre_eV": -4.82, "lower_mark_eV": -5.3, "upper_mark_eV": -3.5}, "H 1s": {"electrons_per_atom": 0.3, "centre_eV": -6.28, "lower_mark_eV": -9.6, "upper_mark_eV": -3.6}, "As 4s": {"electrons_per_atom": 0.6, "centre_eV": -9.47, "lower_mark_eV": -10.8, "upper_mark_eV": -5.9}, "As 4p": {"electrons_per_atom": 1.2, "centre_eV": -5.27, "lower_mark_eV": -7.8, "upper_mark_eV": -2.6}, "O 2p": {"electrons_per_atom": 4.9, "centre_eV": -2.53, "lower_mark_eV": -6.8, "upper_mark_eV": -0.4}}, "shares_within_0.3_eV_of_the_valence_band_top_percent": {"O 2p": 98, "the rest": 1}, "shares_within_0.3_eV_of_the_conduction_band_bottom_percent": {"As 4s": 34, "O 2p": 31, "H 1s": 3, "As 4p": 3, "the rest": 29}, "shares_of_the_highest_filled_state_percent": {"O 2p": 99, "the rest": 1}, "shares_of_the_lowest_empty_state_percent": {"As 4s": 33, "O 2p": 28, "H 1s": 3, "As 4p": 2, "the rest": 34}}, "ground_state": {"method": "r²SCAN", "program": "our DFT code", "energy_above_hull_meV_per_atom": 0, "magnetic_order": "none"}, "notes_on_the_results": {"notes": ["The highest energy at which Cs 5p holds most of the states is −4.76 eV, with no empty range between that and the next filled states."]}, "run_times": {"this_property": ["Our DFT code, r²SCAN single point with density of states (20 atoms, 80 k-points, 792-point k-mesh for the density of states): 2.7 min on 16 vCPUs (Intel Xeon)."]}}